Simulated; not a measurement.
{"series": "Adsorption of SiH3(NMe2) on NHx-ended nitrides, beyond DFT", "what_changes": "the nitride", "about": "These values are gathered from the members' own records, and the series may have further members that aren't given here. A pair of members is compared in the methods that have both. The methods disagree on it if two put it in opposite orders, each by more than any stated margin, and it's otherwise too close to tell if one is within that margin. Signs are counted likewise. A percentage is null where the mean size is within the margin. Agreement between methods doesn't show that they're right.", "quantities": [{"quantity": "adsorption energy, in eV", "methods_and_checks": ["Plane-wave PAW DFT, with one adsorbate in a periodic slab's cell. A learned potential proposed the poses, r²SCAN+rVV10 relaxed the best, and the other functionals took its lowest structure, which they relaxed again on metals and left as it was elsewhere, so another form may be lower in them. Each value is for the lowest structure found in which the adsorbate stays whole, counted from the clean slab and the free adsorbate, and is negative for binding. A member that reacted in every start, or in effect in its lowest structure, is missing. Reactions weren't searched for and no barrier was calculated, so a member with no remark on a lower product may be only metastable too. Members can also differ in their cell, as each one's coverage shows, and unlike surfaces in their slab's thickness and in how fully they're ended. The methods beyond DFT are single points on r²SCAN+rVV10's structures. The RPA takes the whole slab and PBEsol's orbitals, and rSE adds renormalised single excitations. A CCSD(T)-corrected value is RPA+rSE's on the slab, or failing that r²SCAN+rVV10's, plus CCSD(T)'s difference from it on a capped cluster."], "members": [{"member": "β-Si₃N₄(0001) with 6.0 NH₂ and 6.0 NH per nm²", "note": "0.7 per nm²; hydrogen-bonded; in r²SCAN+rVV10 its class is unchecked against measurements; in CCSD(T) its class is unchecked against measurements", "CCSD(T)-corrected": -0.35, "RPA+rSE": -0.37, "RPA": -0.28, "r²SCAN+rVV10": -0.4, "rev-vdW-DF2": -0.37, "RPBE-D3": -0.42, "HSE06-D3": -0.45, "ωB97M-V": -0.42}, {"member": "TiN(111), with a full layer of NH in the places of the next N", "note": "1.1 per nm²; hydrogen-bonded; in r²SCAN+rVV10 its class is unchecked against measurements; in RPA its class is unchecked against measurements", "RPA": -0.38, "r²SCAN+rVV10": -0.48, "rev-vdW-DF2": -0.45, "vdW-DF2": -0.47}], "agreement": {"margin": 0.05, "all methods": {"on_each_member's_sign": {"agree": 2, "disagree": 0}, "on_each_pair's_order": {"agree": 1, "disagree": 0}}, "r²SCAN+rVV10 against RPA": {"on_each_member's_sign": {"agree": 2, "disagree": 0}, "on_each_pair's_order": {"agree": 1, "disagree": 0}, "mean_difference": -0.11, "mean_absolute_difference_as_percent_of_the_mean_size": 33.3, "mean_absolute_difference_in_changes_between_members_as_percent_of_their_mean_size": 20.0}, "rev-vdW-DF2 against RPA": {"on_each_member's_sign": {"agree": 2, "disagree": 0}, "on_each_pair's_order": {"agree": 1, "disagree": 0}, "mean_difference": -0.08, "mean_absolute_difference_as_percent_of_the_mean_size": 24.2, "mean_absolute_difference_in_changes_between_members_as_percent_of_their_mean_size": 20.0}}}]}